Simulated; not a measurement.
{"material": "P6₃mc CdSe(10-10) on I4/mmm Sr₄P₂O(101)", "family": "junctions of semiconductors and insulators", "design": {"substrate": "Sr4P2O", "film": "CdSe", "fit": 1}, "method": "One abrupt interface between two stoichiometric slabs in vacuum, at 0 K, with the film strained to the substrate. Indices are on the axes of each space group's standard setting. Each crystal was relaxed beforehand in r²SCAN+rVV10 in VASP. The learned potential PET-MAD ranked its faces and endings, and with D3 chose the arrangement, and but for magnetic metals and some other magnets set the film's thinning and inner displacements and each slab's far face, which DFT holds as they are. r²SCAN+rVV10 in our DFT code (PAW, 480 eV, dipole correction) relaxed up to 6 Å on each side of the interface, and the same atoms of each slab alone, for up to three pairs of endings. The values are those of the pair with the highest work of separation less the cost of its two cuts, which is the potential's less what the bare slabs gain in DFT. Band edges are those of the unstrained bulk crystals in HSE06, plus any spin–orbit shift from r²SCAN in VASP, lined up by the atoms' potentials in each slab's middle, and followed to the interface along any field there.", "check_against_measurements": {"summary": "The valence offsets were compared with published measurements on 103 pairs, whatever face was measured, and the conduction offsets on 40, many of them derived from measured gaps. They were 0.91 and 0.93 eV off (root mean square). Half of the valence offsets were within 0.38 eV, but 19 missed by over 1 eV, and the worst by 3.9 eV. Sorted afterwards, those with a face that is said to be made neutral by a partly filled plane, or with a warning of a field, did no better than predicting no change, and those with a gap of over 6 eV were about 1.2 eV off. The work and the dipole are unchecked. About a fifth of the library was added after this comparison: most of its magnets, ordered alloys and semimetals, every crystal of over 24 atoms, and those with Pr, Nd or a noble gas.", "properties": {"valence offset": {"bar": "missed, with a mean error in a change of 0.92 eV, against a bar of 0.35 and 1.76 for predicting no change", "least_change_taken_as_resolved": "0.95 eV"}, "conduction offset": {"bar": "missed, with a mean error in a change of 0.70 eV, against a bar of 0.35 and 1.42 for predicting no change", "least_change_taken_as_resolved": "0.95 eV"}}}, "known_limit": "Our DFT code often warns that a k-mesh, which is shifted off Γ, lacks the crystal's symmetry. For 107 bulk crystals with that warning, the HSE06 gaps were within 0.1 eV of VASP's. Its effect on the slabs is untested.", "warnings": ["Nothing tests how far the two crystals would react in time, or whether this interface could be grown. Other faces, endings or oxygen contents can give very different values."], "caution": "Some of these results are doubtful; see the notes after them.", "substrate": {"formula": "Sr4P2O", "space_group": "I4/mmm", "lattice_lengths_A": [4.796, 4.796, 15.947], "face": "(101)", "cells_in_the_ending": 1, "outer_planes_before_relaxing": "Sr, P at 0.9 Å, Sr at 1.5 Å, P at 2.1 Å", "on_the_relaxed_bare_face": "each element's outermost atom lies at a depth of 0.0 Å for Sr, 0.7 Å for P and 3.1 Å for O", "hse06_gap_eV": 1.91, "r2scan_rvv10_gap_without_spin_orbit_coupling_eV": 1.52, "spin_orbit_coupling_included": true, "bare_ionisation_energy_eV": 3.08, "bare_electron_affinity_eV": 1.17}, "film": {"formula": "CdSe", "space_group": "P6_3mc", "lattice_lengths_A": [4.328, 4.328, 7.049], "face": "(10-10)", "cells_in_the_ending": 1, "outer_planes_before_relaxing": "CdSe, CdSe at 1.2 Å", "on_the_relaxed_bare_face": "each element's outermost atom lies at a depth of 0.0 Å for Se and 0.9 Å for Cd", "note": "The lattice lengths are the unstrained crystal's, and the bare levels the strained film's.", "hse06_gap_eV": 1.46, "r2scan_rvv10_gap_without_spin_orbit_coupling_eV": 1.08, "spin_orbit_coupling_included": true, "bare_ionisation_energy_eV": 6.22, "bare_electron_affinity_eV": 4.76}, "fit": "4 cells of CdSe(10-10) on 3 of Sr₄P₂O(101), with [1-210] along [1-1-1], in 119.8 Å² and 201 atoms; the film is strained by +0.7% and −2.5% in the plane and +1.0% along its normal", "values": {"valence_offset_eV": -0.53, "conduction_offset_eV": -0.97, "work_of_separation_J_per_m2": 0.95, "shortest_distance_across_A": 2.47, "interface_dipole_eV": 2.62, "alignment": "staggered (type II), with the lower conduction edge in CdSe and the higher valence edge in Sr₄P₂O"}, "standard_errors": {}, "definitions": {"valence_offset_eV": "The film's valence edge less the substrate's.", "conduction_offset_eV": "The film's conduction edge less the substrate's.", "work_of_separation_J_per_m2": "The energy to part the interface into two relaxed slabs, with the film still strained.", "shortest_distance_across_A": "The shortest distance between an atom of the substrate and one of the film.", "interface_dipole_eV": "How far joining raises the film's levels against the substrate's, from where a common vacuum level puts them."}, "search": ["the learned potential PET-MAD, with D3's dispersion, relaxed 32 placings of 2 pairs of endings, and has a work of separation of 0.95 J/m² for this one", "Sr₄P₂O ends, before relaxing and in one cell of its face, in Sr, P at 0.9 Å, Sr at 1.5 Å, P at 2.1 Å", "CdSe ends, before relaxing and in one cell of its face, in CdSe, CdSe at 1.2 Å"], "other_endings": ["in the same DFT with Sr₄P₂O ending in SrO, Sr at 0.8 Å, P at 1.7 Å, Sr at 2.3 Å, which ranks 0.26 J/m² behind: valence offset −1.18 eV, conduction offset −1.63 eV, dipole +2.27 eV and work of separation 0.69 J/m², with a bare ionisation energy of 2.76 eV for Sr₄P₂O and Cd–O nearest across (its joined cell's furthest atom, of Se, moved 1.14 Å; less sure, for charge in r²SCAN's own bands)"], "bonding": "shortest distance across 2.47 Å (Cd–P, the film's atom first); contacts within 1.17 times their covalent radii and 0.7 Å of both atoms' shortest: Cd–P 3.3 per nm² at 2.47–2.66 Å, Se–Sr 7.5 per nm² at 2.94–3.52 Å, Cd–Sr 0.8 per nm² at 3.29 Å", "structure": {"cell_A": [[2.398, 8.326, 0.0], [-14.388, 0.0, 0.0], [0.0, 0.0, 57.6]], "symbols": "Sr O Sr P Sr P Sr Sr O Sr P Sr P Sr Sr O Sr P Sr P Sr Sr O Sr P Sr P Sr Sr O Sr P Sr P Sr Sr O Sr P Sr P Sr Sr O Sr P Sr P Sr Sr O Sr P Sr P Sr Sr O Sr P Sr P Sr Sr O Sr P Sr P Sr Sr O Sr P Sr P Sr Sr O Sr P Sr P Sr Sr O Sr P Sr P Sr Sr O Sr P Sr P Sr Sr O Sr P Sr P Sr Cd Se Cd Se Cd Se Cd Se Cd Se Cd Se Cd Se Cd Se Cd Se Cd Se Cd Se Cd Se Cd Se Cd Se Cd Se Cd Se Cd Se Cd Se Cd Se Cd Se Cd Se Cd Se Cd Se Cd Se Cd Se Cd Se Cd Se Cd Se Cd Se Cd Se Cd Se Cd Se Cd Se Cd Se Cd Se Cd Se Cd Se Cd Se Cd Se Cd Se Cd Se Cd Se Cd Se Cd Se Cd Se Cd Se Cd Se Cd Se", "substrate_atoms": 105, "positions_from_the_learned_potential_A": [[-7.2, 6.71, 6.74], [-9.6, 7.31, 6.89], [-7.2, 1.1, 8.02], [-7.19, 4.09, 8.64], [-9.59, 5.97, 8.94], [-7.2, 8.3, 9.66], [-9.59, 2.88, 10.65], [-7.19, 5.6, 11.36], [-9.59, 5.61, 11.36], [-9.59, 8.2, 12.15], [-7.19, 2.77, 13.03], [-9.59, 4.83, 13.65], [-7.19, 6.9, 14.27], [-9.59, 1.47, 15.14], [-7.19, 4.14, 15.94], [-9.59, 4.14, 15.94], [-9.59, 6.82, 16.75], [-7.19, 1.39, 17.62], [-9.59, 3.45, 18.24], [-7.19, 5.52, 18.86], [-9.59, 0.09, 19.73], [-7.19, 2.76, 20.54], [-9.59, 2.76, 20.54], [-9.59, 5.44, 21.34], [-7.19, 0.01, 22.21], [-9.59, 2.07, 22.83], [-7.2, 4.2, 23.37], [-7.22, 7.14, 24.4], [-7.19, 1.33, 25.25], [-9.58, 1.44, 25.17], [-9.67, 4.19, 25.63], [-9.65, 7.09, 26.61], [-9.79, 1.24, 27.65], [-7.28, 3.17, 27.65], [-7.45, 6.04, 28.42], [-2.4, 6.71, 6.74], [-4.8, 7.31, 6.89], [-2.4, 1.1, 8.02], [-2.4, 4.09, 8.64], [-4.8, 5.97, 8.94], [-2.4, 8.3, 9.66], [-4.8, 2.88, 10.65], [-2.4, 5.6, 11.36], [-4.8, 5.61, 11.36], [-4.8, 8.2, 12.15], [-2.4, 2.77, 13.03], [-4.8, 4.83, 13.65], [-2.4, 6.9, 14.27], [-4.8, 1.47, 15.14], [-2.4, 4.14, 15.94], [-4.8, 4.14, 15.94], [-4.8, 6.82, 16.75], [-2.4, 1.39, 17.62], [-4.8, 3.45, 18.24], [-2.4, 5.52, 18.86], [-4.8, 0.09, 19.73], [-2.4, 2.76, 20.54], [-4.8, 2.76, 20.54], [-4.8, 5.44, 21.34], [-2.4, 0.01, 22.21], [-4.8, 2.07, 22.83], [-2.42, 4.21, 23.39], [-2.43, 7.12, 24.41], [-2.39, 1.34, 25.2], [-4.81, 1.56, 25.29], [-4.93, 4.1, 25.66], [-4.95, 6.99, 26.71], [-4.66, 1.19, 27.95], [-2.06, 2.93, 27.63], [-2.59, 5.75, 28.19], [-11.99, 6.71, 6.74], [-0.01, 7.31, 6.89], [-12.0, 1.1, 8.02], [-11.99, 4.09, 8.64], [0.0, 5.97, 8.94], [-12.0, 8.3, 9.66], [-0.0, 2.88, 10.65], [-11.99, 5.6, 11.36], [-0.0, 5.61, 11.36], [-0.0, 8.2, 12.15], [-11.99, 2.77, 13.03], [0.0, 4.83, 13.65], [-11.99, 6.9, 14.27], [0.0, 1.47, 15.14], [-11.99, 4.14, 15.94], [-0.0, 4.14, 15.94], [-0.0, 6.82, 16.75], [-11.99, 1.39, 17.62], [0.0, 3.45, 18.24], [-11.99, 5.52, 18.86], [0.0, 0.09, 19.73], [-11.99, 2.76, 20.54], [0.0, 2.76, 20.54], [-0.0, 5.44, 21.34], [-11.99, 0.01, 22.21], [-0.0, 2.07, 22.83], [-11.99, 4.24, 23.26], [-12.0, 7.14, 24.39], [-11.99, 1.41, 24.98], [0.01, 1.28, 25.12], [0.04, 4.16, 25.67], [-0.15, 7.03, 26.78], [-14.07, 1.05, 27.64], [-12.03, 3.18, 27.33], [-12.07, 5.78, 28.39], [-11.51, 5.47, 49.99], [0.62, 6.19, 50.86], [-1.73, 0.1, 49.49], [-4.29, 0.95, 49.33], [-11.67, 3.26, 46.81], [0.21, 4.07, 46.91], [0.07, 6.37, 45.61], [-2.44, 7.18, 45.6], [-11.02, 5.32, 43.09], [0.85, 6.14, 43.09], [-1.73, 0.12, 41.82], [-4.24, 0.93, 41.82], [-11.62, 3.24, 39.3], [0.25, 4.06, 39.31], [0.07, 6.37, 38.04], [-2.44, 7.18, 38.03], [-11.02, 5.32, 35.52], [0.85, 6.14, 35.52], [-1.5, 0.08, 34.14], [-4.03, 0.87, 34.45], [-11.57, 3.21, 31.48], [0.19, 4.06, 31.56], [-0.25, 6.6, 31.21], [-2.65, 7.4, 30.64], [-4.92, 3.39, 49.99], [-7.17, 4.1, 50.86], [-7.13, 6.34, 49.49], [-9.69, 7.2, 49.33], [-5.08, 1.17, 46.81], [-7.59, 1.99, 46.91], [-7.72, 4.29, 45.61], [-10.24, 5.1, 45.6], [-4.43, 3.24, 43.09], [-6.94, 4.06, 43.09], [-7.12, 6.37, 41.82], [-9.64, 7.18, 41.82], [-5.03, 1.16, 39.3], [-7.54, 1.98, 39.31], [-7.72, 4.29, 38.04], [-10.24, 5.1, 38.03], [-4.43, 3.24, 35.52], [-6.94, 4.06, 35.52], [-7.15, 6.34, 34.29], [-9.65, 7.19, 34.24], [-5.05, 1.3, 32.16], [-7.66, 1.77, 32.15], [-7.67, 3.27, 30.1], [-9.99, 5.02, 30.44], [-12.71, 1.31, 49.99], [-0.58, 2.02, 50.86], [-0.53, 4.26, 49.49], [-3.1, 5.12, 49.33], [-10.48, 7.42, 46.81], [1.41, 8.24, 46.91], [-1.13, 2.21, 45.61], [-3.64, 3.01, 45.6], [-12.22, 1.16, 43.09], [-0.35, 1.98, 43.09], [-0.53, 4.29, 41.82], [-3.04, 5.1, 41.82], [-10.42, 7.4, 39.3], [1.45, 8.22, 39.31], [-1.13, 2.21, 38.04], [-3.64, 3.01, 38.03], [-12.22, 1.16, 35.52], [-0.35, 1.98, 35.52], [-0.44, 4.24, 34.2], [-2.99, 5.09, 34.27], [-10.41, 7.26, 31.74], [-0.87, 0.12, 31.45], [-1.65, 2.65, 30.12], [-4.22, 3.15, 30.56], [-3.72, 7.55, 49.99], [-5.97, 8.27, 50.86], [-8.33, 2.18, 49.49], [-10.89, 3.03, 49.33], [-3.88, 5.34, 46.81], [-6.39, 6.16, 46.91], [-8.92, 0.12, 45.61], [-11.44, 0.93, 45.6], [-3.23, 7.4, 43.09], [-5.74, 8.22, 43.09], [-8.32, 2.21, 41.82], [-10.84, 3.01, 41.82], [-3.83, 5.32, 39.3], [-6.34, 6.14, 39.31], [-8.92, 0.12, 38.04], [-11.44, 0.93, 38.03], [-3.23, 7.4, 35.52], [-5.74, 8.22, 35.52], [-8.6, 2.31, 34.58], [-11.04, 3.06, 34.13], [-4.01, 5.43, 31.92], [-6.6, 5.79, 31.67], [-6.94, 8.3, 31.54], [-11.46, 0.8, 30.31]], "relaxed_positions_A": [[-7.2, 6.71, 6.74], [-9.6, 7.31, 6.89], [-7.2, 1.1, 8.02], [-7.19, 4.09, 8.64], [-9.59, 5.97, 8.94], [-7.2, 8.3, 9.66], [-9.59, 2.88, 10.65], [-7.19, 5.6, 11.36], [-9.59, 5.61, 11.36], [-9.59, 8.2, 12.15], [-7.19, 2.77, 13.03], [-9.59, 4.83, 13.65], [-7.19, 6.9, 14.27], [-9.59, 1.47, 15.14], [-7.19, 4.14, 15.94], [-9.59, 4.14, 15.94], [-9.59, 6.82, 16.75], [-7.19, 1.39, 17.62], [-9.59, 3.45, 18.24], [-7.19, 5.52, 18.86], [-9.59, 0.09, 19.73], [-7.19, 2.76, 20.54], [-9.59, 2.76, 20.54], [-9.59, 5.44, 21.34], [-7.19, 0.01, 22.21], [-9.59, 2.07, 22.83], [-7.2, 4.17, 23.38], [-7.24, 7.11, 24.37], [-7.21, 1.34, 25.24], [-9.61, 1.52, 25.2], [-9.6, 4.15, 25.63], [-9.63, 7.07, 26.51], [-9.71, 1.17, 27.62], [-7.26, 3.16, 27.67], [-7.54, 6.07, 28.5], [-2.4, 6.71, 6.74], [-4.8, 7.31, 6.89], [-2.4, 1.1, 8.02], [-2.4, 4.09, 8.64], [-4.8, 5.97, 8.94], [-2.4, 8.3, 9.66], [-4.8, 2.88, 10.65], [-2.4, 5.6, 11.36], [-4.8, 5.61, 11.36], [-4.8, 8.2, 12.15], [-2.4, 2.77, 13.03], [-4.8, 4.83, 13.65], [-2.4, 6.9, 14.27], [-4.8, 1.47, 15.14], [-2.4, 4.14, 15.94], [-4.8, 4.14, 15.94], [-4.8, 6.82, 16.75], [-2.4, 1.39, 17.62], [-4.8, 3.45, 18.24], [-2.4, 5.52, 18.86], [-4.8, 0.09, 19.73], [-2.4, 2.76, 20.54], [-4.8, 2.76, 20.54], [-4.8, 5.44, 21.34], [-2.4, 0.01, 22.21], [-4.8, 2.07, 22.83], [-2.42, 4.19, 23.43], [-2.62, 7.13, 24.38], [-2.41, 1.22, 25.2], [-4.82, 1.43, 25.26], [-4.92, 4.06, 25.66], [-5.03, 6.98, 26.67], [-4.71, 1.17, 28.01], [-2.12, 2.93, 27.55], [-2.98, 5.61, 28.39], [-11.99, 6.71, 6.74], [-0.01, 7.31, 6.89], [-12.0, 1.1, 8.02], [-11.99, 4.09, 8.64], [0.0, 5.97, 8.94], [-12.0, 8.3, 9.66], [-0.0, 2.88, 10.65], [-11.99, 5.6, 11.36], [-0.0, 5.61, 11.36], [0.0, 8.2, 12.15], [-11.99, 2.77, 13.03], [0.0, 4.83, 13.65], [-11.99, 6.9, 14.27], [0.0, 1.47, 15.14], [-11.99, 4.14, 15.94], [0.0, 4.14, 15.94], [0.0, 6.82, 16.75], [-11.99, 1.39, 17.62], [0.0, 3.45, 18.24], [-11.99, 5.52, 18.86], [0.0, 0.09, 19.73], [-11.99, 2.76, 20.54], [0.0, 2.76, 20.54], [0.0, 5.44, 21.34], [-11.99, 0.01, 22.21], [0.0, 2.07, 22.83], [-12.0, 4.2, 23.34], [-11.82, 7.15, 24.22], [-12.0, 1.45, 25.03], [-0.0, 1.19, 25.12], [-0.04, 4.26, 25.8], [-0.13, 7.03, 27.26], [-14.21, 0.97, 27.6], [-12.07, 3.15, 27.48], [-11.74, 5.87, 28.33], [-11.49, 5.52, 49.86], [0.64, 6.24, 50.72], [-1.71, 0.15, 49.35], [-4.28, 1.01, 49.2], [-11.66, 3.31, 46.67], [0.23, 4.13, 46.78], [0.09, 6.42, 45.47], [-2.43, 7.23, 45.47], [-11.0, 5.38, 42.96], [0.87, 6.19, 42.96], [-1.71, 0.18, 41.69], [-4.22, 0.98, 41.69], [-11.6, 3.29, 39.17], [0.27, 4.11, 39.17], [0.09, 6.42, 37.9], [-2.43, 7.23, 37.9], [-11.0, 5.38, 35.39], [0.87, 6.19, 35.39], [-1.45, 0.1, 33.94], [-3.96, 0.91, 34.41], [-11.97, 3.1, 30.1], [0.25, 4.34, 31.23], [-0.16, 6.83, 29.91], [-2.65, 7.5, 30.61], [-4.9, 3.44, 49.86], [-7.15, 4.16, 50.72], [-7.11, 6.4, 49.35], [-9.67, 7.25, 49.2], [-5.06, 1.23, 46.67], [-7.57, 2.04, 46.78], [-7.7, 4.34, 45.47], [-10.22, 5.15, 45.47], [-4.41, 3.29, 42.96], [-6.92, 4.11, 42.96], [-7.11, 6.42, 41.69], [-9.62, 7.23, 41.69], [-5.01, 1.21, 39.17], [-7.52, 2.03, 39.17], [-7.7, 4.34, 37.9], [-10.22, 5.15, 37.9], [-4.41, 3.29, 35.39], [-6.92, 4.11, 35.39], [-7.16, 6.39, 34.17], [-9.65, 7.24, 34.13], [-4.89, 1.35, 32.09], [-7.49, 1.87, 32.2], [-7.68, 3.27, 30.1], [-9.94, 4.88, 30.53], [-12.69, 1.36, 49.86], [-0.56, 2.08, 50.72], [-0.52, 4.31, 49.35], [-3.08, 5.17, 49.2], [-10.46, 7.47, 46.67], [1.42, 8.29, 46.78], [-1.11, 2.26, 45.47], [-3.63, 3.07, 45.47], [-12.2, 1.21, 42.96], [-0.33, 2.03, 42.96], [-0.51, 4.34, 41.69], [-3.03, 5.15, 41.69], [-10.4, 7.46, 39.17], [1.47, 8.27, 39.17], [-1.11, 2.26, 37.9], [-3.63, 3.07, 37.9], [-12.2, 1.21, 35.39], [-0.33, 2.03, 35.39], [-0.24, 4.27, 33.91], [-2.84, 5.1, 34.27], [-10.48, 7.2, 31.66], [-0.85, 0.14, 31.23], [-1.54, 2.73, 30.04], [-4.09, 3.27, 30.54], [-3.7, 7.6, 49.86], [-5.95, 8.32, 50.72], [-8.31, 2.23, 49.35], [-10.87, 3.09, 49.2], [-3.86, 5.39, 46.67], [-6.37, 6.21, 46.78], [-8.9, 0.18, 45.47], [-11.42, 0.98, 45.47], [-3.21, 7.46, 42.96], [-5.72, 8.27, 42.96], [-8.3, 2.26, 41.69], [-10.82, 3.07, 41.69], [-3.81, 5.38, 39.17], [-6.32, 6.19, 39.17], [-8.9, 0.18, 37.9], [-11.42, 0.98, 37.9], [-3.21, 7.46, 35.39], [-5.72, 8.27, 35.39], [-8.72, 2.42, 34.51], [-11.11, 3.14, 33.96], [-3.91, 5.52, 31.97], [-6.49, 5.84, 31.62], [-6.74, 8.39, 31.57], [-11.28, 0.5, 30.22]], "largest_force_eV_per_A": 0.074}, "notes_on_the_results": {"warnings": ["The slab of Sr₄P₂O carries a field, by which its levels are put 0.13 eV lower at the interface than in its middle. The values are less sure for that.", "The joined cell has rearranged, moving an atom of Cd in CdSe by 1.6 Å, and another search could end elsewhere."]}, "run_times": ["structure search with the learned potential PET-MAD and D3 (201 atoms): 308 s on 16 vCPUs (AMD EPYC).", "r²SCAN+rVV10 potentials and edges of a bulk crystal in our DFT code, 2 runs (4 to 7 atoms): 6 s each on 16 vCPUs (AMD EPYC).", "HSE06 band edges of a bulk crystal in our DFT code, 2 runs (4 to 7 atoms): 9 to 26 s each on 16 vCPUs (AMD EPYC, Intel Xeon).", "r²SCAN+rVV10 relaxation of a slab in our DFT code, 6 runs (96 to 201 atoms): 131 to 3,962 s each on 16 vCPUs (Intel Xeon).", "r²SCAN+rVV10 single point of a slab in our DFT code, 2 runs (201 atoms): 312 to 554 s each on 60 vCPUs (Intel Xeon).", "r²SCAN+rVV10 single point of a slab in our DFT code, 3 runs (96 to 105 atoms): 127 to 223 s each on 16 vCPUs (Intel Xeon)."]}